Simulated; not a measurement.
{"material": "amorphous Ge₃₈Te₄₄S₁₈", "family": "chalcogenide glasses", "design": {"Ge": 38, "As": 0, "Sb": 0, "Si": 0, "Ga": 0, "chalcogens": {"Te": 71, "S": 29}}, "nominal_atomic_percent": {"Ge": 38, "Te": 44.02, "S": 17.98}, "method": "One small cell of this glass, which a learned potential quenched from the melt. r²SCAN-D3 in the DFT code relaxed the atoms without spin, in a cell whose volume the potential had set, and HSE06 was run on the result. A gap lies between a cell's highest filled and lowest empty levels at Γ. The gap without tail states leaves about four orbitals per hundred atoms out of each band. The formation energy is from the elements' crystals, with no correction. The quench is many orders of magnitude faster than any real melt's, and the glass has no hydrogen or pores, so a deposited film may be denser or lighter. This composition may crystallise or unmix when it is really melted. In tests r²SCAN-D3 lowered the potential's resting cells by 20 to 75 meV/atom, so the potential's structures are approximate.", "check_against_measurements": "None of these values has been checked against measurements.", "atoms_in_the_cell": {"Ge": 30, "S": 14, "Te": 35}, "shows_crystalline_order": false, "formation_energy_ev_per_atom": -0.034, "r2scan_gap_ev": 0.605, "r2scan_gap_without_tail_states_ev": 1.001, "hse06_gap_ev": 0.903, "hse06_gap_without_tail_states_ev": 1.347, "relaxation": {"converged": true, "steps": 14, "energy_change_ev": -2.18, "largest_force_left_ev_per_angstrom": 0.05}, "structure_from_the_learned_potential": {"cubic_cell_side_angstrom": 13.529, "positions_angstrom": {"Ge": [[8.02, 7.003, 4.3], [10.617, 9.408, 6.715], [0.93, 12.721, 3.386], [3.628, 10.678, 10.551], [11.893, 10.987, 1.089], [8.855, 12.237, 0.821], [12.557, 6.488, 5.258], [12.197, 7.067, 10.728], [12.063, 0.706, 9.765], [13.257, 6.363, 8.462], [0.763, 4.645, 4.255], [6.112, 2.081, 6.431], [9.016, 3.357, 4.01], [6.745, 10.102, 7.714], [9.308, 4.401, 1.783], [9.552, 12.664, 7.971], [7.17, 5.559, 11.062], [2.737, 11.174, 4.04], [3.302, 4.305, 1.632], [5.345, 4.516, 3.114], [9.187, 9.052, 10.162], [1.656, 9.696, 0.524], [1.759, 1.546, 3.143], [10.236, 8.042, 1.22], [7.742, 1.951, 9.981], [10.884, 11.656, 3.352], [0.252, 3.067, 10.034], [3.751, 13.013, 7.443], [10.544, 3.092, 11.989], [5.636, 11.569, 0.98]], "S": [[11.738, 12.447, 8.48], [9.943, 13.508, 2.31], [12.417, 8.851, 0.843], [0.667, 0.873, 10.45], [10.385, 11.37, 12.97], [2.704, 2.165, 1.188], [12.649, 12.354, 4.637], [11.395, 9.238, 10.259], [10.6, 0.877, 11.449], [1.565, 5.558, 2.337], [12.007, 2.644, 8.664], [11.704, 5.445, 7.096], [5.69, 13.33, 6.411], [9.145, 2.801, 0.21]], "Te": [[8.081, 11.499, 9.887], [0.611, 12.363, 0.741], [2.359, 8.885, 2.97], [4.302, 13.118, 10.002], [4.309, 9.845, 13.009], [2.998, 2.919, 5.149], [0.41, 8.221, 6.747], [1.052, 10.391, 10.295], [6.865, 13.392, 13.117], [7.206, 6.125, 1.852], [5.653, 5.599, 8.911], [12.815, 2.699, 2.922], [5.876, 8.374, 4.973], [6.016, 3.876, 12.768], [8.364, 4.974, 5.902], [1.786, 4.717, 8.767], [7.631, 10.274, 2.081], [10.453, 8.201, 4.195], [11.498, 5.688, 1.52], [9.29, 4.406, 10.012], [3.752, 5.42, 12.844], [3.021, 10.656, 6.579], [12.952, 4.14, 12.297], [6.721, 2.159, 3.457], [1.206, 7.879, 11.408], [11.035, 2.127, 5.049], [7.983, 7.832, 12.128], [8.528, 7.928, 7.872], [4.527, 5.923, 5.207], [8.779, 1.637, 7.474], [9.051, 11.435, 5.694], [5.197, 2.82, 9.121], [4.556, 12.744, 3.037], [4.806, 8.797, 9.164], [1.694, 0.952, 6.687]]}}, "structure_relaxed_by_dft": {"cubic_cell_side_angstrom": 13.529, "positions_angstrom": {"Ge": [[8.029, 7.126, 4.395], [10.754, 9.287, 6.764], [0.943, 12.463, 3.353], [3.836, 10.627, 10.71], [11.929, 11.055, 0.893], [8.889, 12.383, 0.65], [12.511, 6.34, 4.984], [12.175, 7.267, 10.556], [11.947, 0.886, 9.851], [13.017, 6.466, 8.232], [0.713, 4.541, 4.321], [5.854, 2.167, 6.54], [9.059, 3.362, 4.033], [6.854, 10.059, 7.228], [9.388, 4.55, 1.874], [9.416, 12.66, 8.139], [7.151, 5.757, 11.222], [2.807, 11.04, 4.113], [3.337, 4.22, 1.678], [5.339, 4.403, 3.258], [9.279, 9.244, 10.081], [1.761, 9.387, 0.452], [1.967, 1.286, 3.276], [10.304, 8.151, 1.079], [7.538, 1.993, 10.086], [10.75, 11.599, 3.045], [0.183, 3.167, 10.005], [3.707, 12.812, 7.471], [10.52, 3.287, 11.978], [5.629, 11.695, 1.13]], "S": [[11.634, 12.636, 8.593], [9.97, 0.083, 2.146], [12.371, 8.894, 0.414], [0.556, 0.958, 10.497], [10.416, 11.486, 12.777], [2.702, 2.093, 1.28], [12.54, 12.154, 4.39], [11.477, 9.452, 9.972], [10.462, 1.075, 11.53], [1.607, 5.439, 2.363], [11.883, 2.792, 8.715], [11.55, 5.458, 6.833], [5.556, 13.385, 6.399], [9.105, 3.038, 0.221]], "Te": [[8.03, 11.545, 10.068], [0.96, 12.043, 0.72], [2.538, 8.766, 2.989], [4.521, 13.12, 9.975], [4.414, 9.809, 13.177], [2.957, 2.586, 5.446], [0.64, 7.894, 6.352], [1.222, 10.669, 10.542], [6.767, 0.026, 13.214], [7.223, 6.16, 2.009], [5.068, 5.875, 9.574], [12.906, 2.541, 2.927], [6.032, 8.66, 5.012], [6.175, 4.021, 12.957], [8.309, 5.013, 5.886], [1.629, 4.794, 8.638], [7.749, 10.483, 2.055], [10.477, 8.206, 4.212], [11.529, 5.818, 1.383], [9.014, 4.401, 9.99], [3.67, 5.225, 12.817], [3.195, 10.374, 6.614], [12.944, 4.225, 12.298], [6.778, 2.147, 3.429], [1.304, 7.901, 10.615], [11.075, 1.949, 4.946], [8.245, 7.993, 12.185], [8.551, 7.973, 7.907], [4.411, 5.385, 5.378], [8.63, 1.567, 7.58], [9.166, 11.402, 5.897], [5.01, 2.735, 9.342], [4.604, 12.786, 3.288], [5.024, 8.752, 9.307], [1.528, 0.496, 6.802]]}}, "run_times": ["a learned potential's quench at 0.5 K/ps in LAMMPS, 4 melts to a run, 4 runs (400 atoms): 4,621 to 7,489 s each on 4 vCPUs (AMD EPYC, Intel Xeon).", "a learned potential's quench of 6 small cells in LAMMPS (79 atoms): 205 s on 4 vCPUs (AMD EPYC).", "r²SCAN-D3 relaxation, 6 runs (79 to 82 atoms): 71 to 579 s each on 16 vCPUs (AMD EPYC, Intel Xeon).", "r²SCAN-D3 single point, 6 runs (79 to 82 atoms): 11 to 15 s each on 16 vCPUs (AMD EPYC, Intel Xeon).", "HSE06 single point, 6 runs (79 to 82 atoms): 32 to 46 s each on 16 vCPUs (AMD EPYC)."]}